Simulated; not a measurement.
{"property": "binding of a point defect to a dislocation", "host": "W", "host_structure": "bcc", "dislocation": "1/2⟨111⟩ edge dislocation", "burgers_vector": "1/2⟨111⟩, 2.73 Å long", "line": "⟨112⟩", "glide_plane": "{110}", "defect": "Os in place of W", "series": ["Substitutes for W, and its vacancy, at the 1/2⟨111⟩ edge dislocation in W, by defect", "Os in place of W at the dislocations of W, by dislocation", "Substitutional Os at the 1/2⟨111⟩ edge dislocation in bcc elements, by host"], "definition": "The defect's energy in the perfect crystal less that at its best place found at the core, each over the same cell without it, so that a positive value means attraction. The defect is defined by the atoms added and removed, and may take any shape.", "cell": "A periodic cell of 609 atoms, 7.7 Å long along the line, has two straight dislocations of opposite sign. Each lies 24 Å from the nearest other, and the cell was strained to cancel its mean normal stresses across the line, which leaves shear stresses of up to 0.2 GPa. One dislocation takes the defect.", "method": "Plane-wave PAW DFT in our DFT code, at 0 K, with no vibrations or spin–orbit coupling. Every run has a cutoff of 330 eV (the middle of its fade, and below the program's default for many elements), with our DFT code's larger frozen core for W, and Gaussian smearing of 0.25 eV. PBEsol relaxed the structures, at its own lattice. The values in r²SCAN and RPBE are single points on those, scaled to each one's own volume. Each supercell's energy follows our DFT code's search for lower electronic states, magnetic ones included. The reference is a perfect supercell of 216 atoms with the same length along the line. Forces are under 0.02 eV/Å, with the atoms over 11 Å across the line from the defect held, on a 1×1×2 k-mesh that is shifted by a quarter step. Half-shifted meshes of 2×2×8 and 3×3×8 in the two cells, run from the same moments with no new search, change PBEsol's binding by -0.02 eV, which is added to each method's value. They also decide between places within 0.08 eV.", "search": "At the core the learned potential PET-MAD made 48 relaxations, from unlike sites and from random leaps. DFT relaxed 6 structures: the lowest of those and some sites picked for their strain or bonding. The perfect crystal was searched likewise, with 1 in DFT.", "known_errors": "This kind of calculation narrowly missed its check against measurements. r²SCAN gave 9 of 13 bindings within a factor of 1.5 (median error 18%), while H in Al, N in Fe, O in Ta and Ag in Al were 36 to 70% too weak. Differences between like cases had 13 of 16 signs right, but a median error of 53%, where 50% was allowed. That covers only the hosts Al, Fe, Ni, Cu, Ag, Ta and W. In a test with embedded-atom potentials, this cell bound a vacancy 6% more strongly in W and 2% more strongly in Fe than a cell over twice as wide. In 5 DFT repeats, a line at least half as long again changed the binding by 0.015 eV (3%) on average. In 11 random cases, a search twice as wide and from another seed changed none by over 0.03 eV (3%). On nine bindings in Al, Cu, Mo and W, eight of them in smaller cells, r²SCAN in VASP differed by 0.012 eV (2%) on average, and by at most 0.035 eV (9%). On 27 in Al, Nb and Ta it differed by 0.029 eV (4%) on average, and most for Fe, whose moments differed too: by 0.12 eV (14%) in Ta, and by 0.23 eV in Nb, where our DFT code found no binding. In 58 tests of r²SCAN, PBEsol and RPBE on small cells, these settings gave forces within 0.5% of those at 600 eV with the default cores.", "binding_energy_eV": {"PBEsol": 1.11, "r²SCAN": 1.18, "RPBE": 1.1}, "agreement": "All find attraction. They span 0.08 eV, or 7% of their mean size.", "by_place": {"about": "PBEsol's binding at each unlike place that it relaxed, on the relaxations' mesh, plus the finer meshes' change of the best place's binding. So the other rows can be 0.1 eV off.", "columns": ["x from the core's middle (Å)", "y", "the clean site's volume (% over the crystal's)", "nearest atoms", "binding (eV)"], "rows": [[-0.2, -0.7, -2.8, "12 W at 2.48–3.04 Å", 1.11], [0.7, -0.7, -3.0, "12 W at 2.48–3.05 Å", 1.08], [-1.0, -0.7, -2.9, "12 W at 2.47–3.06 Å", 1.02], [0.4, 1.8, 16.7, "9 W at 2.60–3.21 Å", 0.37], [-0.2, -2.9, -5.0, "14 W at 2.61–3.13 Å", 0.31], [-4.7, -14.0, -0.1, "14 W at 2.73–3.14 Å", -0.01, "between the dislocations"]]}, "structures_in_PBEsol": {"about": "Of the main states. Atoms are given in Å from the guest, with z along the line, and at the core y normal to {110}. The crystal's nearest neighbours are 2.73 Å apart. A Löwdin charge depends on its basis, and suits only a comparison of the two places.", "clean_core": {"atoms_unlike_the_crystal's_by_common_neighbour_analysis_in_7.73_ang_of_line": {"other": 12}}, "at_the_core": {"ang_from_the_core's_middle": 0.7, "side": "the extra half-plane's (compressed)", "clean_site's_Voronoi_volume_percent_over_the_crystal's": -2.8, "nearest_atoms": "12 W at 2.48–3.04 Å", "ang_off_its_site": 0.07, "host_atoms_that_moved_over_0.3_bonds": 0, "Lowdin_charge_e": 0.23, "moment_added_to_the_cell_muB": 0.0, "atoms": ["Os 0.00 0.00 0.00", "W 2.47 0.18 0.08", "W -2.48 0.20 -0.07", "W -0.87 -2.15 1.28", "W 0.87 -2.16 -1.28", "W -0.82 0.07 -2.63", "W 0.81 0.06 2.63", "W 0.66 2.39 1.29", "W -0.72 2.39 -1.28", "W 1.65 0.11 -2.48", "W -1.65 0.12 2.49", "W -1.74 -2.12 -1.30", "W 1.73 -2.13 1.30", "W 2.75 2.49 -1.24", "W -2.78 2.51 1.25"]}, "in_the_perfect_crystal": {"nearest_atoms": "14 W at 2.74–3.13 Å", "ang_off_its_site": 0.0, "host_atoms_that_moved_over_0.3_bonds": 0, "Lowdin_charge_e": 0.26, "moment_added_to_the_cell_muB": 0.0, "atoms": ["Os 0.00 0.00 0.00", "W 2.74 0.00 0.00", "W -0.91 2.24 1.29", "W 0.91 -2.24 -1.29", "W -0.91 -2.24 1.29", "W -2.74 0.00 0.00", "W 0.91 2.24 -1.29", "W 0.91 0.00 2.59", "W -0.91 0.00 -2.59", "W -1.81 0.00 2.55", "W 1.81 0.00 -2.55", "W 1.81 -2.21 1.28", "W 1.81 2.21 1.28", "W -1.81 2.21 -1.28", "W -1.81 -2.21 -1.28"]}}, "run_times": ["PBEsol relaxation of the host alone in the dipole's cell, with a search for lower electronic states, in our DFT code (609 atoms): 160 s on one H200.", "a search of a defect's sites and shapes, with the learned potential PET-MAD, 2 runs (216 to 609 atoms): 52 to 117 s each on 16 vCPUs (AMD EPYC, Intel Xeon).", "PBEsol relaxation of the defect in the dipole's cell, with a search for lower electronic states, in our DFT code, 6 runs (609 atoms): 125 to 131 s each on one H100.", "PBEsol single point of the host alone in the dipole's cell, on a finer mesh, in our DFT code (609 atoms): 91 s on one H200.", "PBEsol single point of the defect in the dipole's cell, on a finer mesh, in our DFT code, 2 runs (609 atoms): 91 s each on one H100.", "r²SCAN single point of the defect in the dipole's cell, with a search for lower electronic states, in our DFT code (609 atoms): 192 s on one H100.", "r²SCAN single point of the host alone in the dipole's cell, with a search for lower electronic states, in our DFT code (609 atoms): 192 s on one H200.", "RPBE single point of the defect in the dipole's cell, with a search for lower electronic states, in our DFT code (609 atoms): 107 s on one H100.", "RPBE single point of the host alone in the dipole's cell, with a search for lower electronic states, in our DFT code (609 atoms): 109 s on one H200.", "PBEsol relaxation of the host alone in the perfect supercell, with a search for lower electronic states, in our DFT code (216 atoms): 879 s on 8 vCPUs (AMD EPYC).", "PBEsol relaxation of the defect in the perfect supercell, with a search for lower electronic states, in our DFT code (216 atoms): 946 s on 8 vCPUs (Intel Xeon).", "PBEsol single point of the host alone in the perfect supercell, on a finer mesh, in our DFT code (216 atoms): 26 s on one H200.", "PBEsol single point of the defect in the perfect supercell, on a finer mesh, in our DFT code (216 atoms): 23 s on one H100.", "r²SCAN single point of the defect in the perfect supercell, with a search for lower electronic states, in our DFT code (216 atoms): 29 s on one H100.", "r²SCAN single point of the host alone in the perfect supercell, with a search for lower electronic states, in our DFT code (216 atoms): 1,447 s on 8 vCPUs (AMD EPYC).", "RPBE single point of the defect in the perfect supercell, with a search for lower electronic states, in our DFT code (216 atoms): 19 s on one H100.", "RPBE single point of the host alone in the perfect supercell, with a search for lower electronic states, in our DFT code (216 atoms): 934 s on 8 vCPUs (AMD EPYC)."]}